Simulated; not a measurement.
{"material": "Fm-3m Co₂FeSi(110) on P-43m Cu₃VS₄(110)", "family": "metals on semiconductors and insulators", "design": {"substrate": "Cu3VS4", "film": "Co2FeSi", "fit": 1}, "method": "One abrupt interface between two stoichiometric slabs in vacuum, at 0 K, with the film strained to the substrate. Indices are on the axes of each space group's standard setting. Each crystal was relaxed beforehand in r²SCAN+rVV10 in VASP. The learned potential PET-MAD ranked its faces and endings, and with D3 chose the arrangement, and but for magnetic metals and some other magnets set the film's thinning and inner displacements and each slab's far face, which DFT holds as they are. r²SCAN+rVV10 in our DFT code (PAW, 480 eV, dipole correction) relaxed up to 6 Å on each side of the interface, and the same atoms of each slab alone, for up to three pairs of endings. The values are those of the pair with the highest work of separation less the cost of its two cuts, which is the potential's less what the bare slabs gain in DFT. Band edges are those of the unstrained bulk crystals in HSE06, plus any spin–orbit shift from r²SCAN in VASP, lined up by the atoms' potentials in each slab's middle, and followed to the interface along any field there.", "check_against_measurements": {"summary": "The barriers were compared with published measurements on 249 pairs, whatever face was measured and with a pair's two barriers related by its measured gap, and were 0.45 eV off for electrons and 0.53 for holes (root mean square), with the largest misses on wide gaps. Their differences between two substrates under one metal beat predicting none, though for electrons only narrowly without the gaps of over 5 eV, but those between two metals on one substrate didn't: they were 0.44 eV off against 0.38, though 70% of those measured at 0.2 eV or more had the right sign. The works were compared with those of 62 pairs, mostly from liquid drops on ceramics or glass and then raised by 28% (the median by which the solid metals' calculated surface energies exceed their liquids' measured surface tensions), and were 0.76 J/m² too high on average, most of all on nitrides, SiC and diamond, and their differences were worse than predicting none (1.04 against 0.54 J/m²). The dipole is unchecked. Where two metals' barriers were calculated to differ by 0.65 eV or more, the measured difference was typically a third of that, so a ranking of metals is the calculation's, and may not hold in real contacts. The 25 electron barriers that were calculated at 0.6 eV or less, with 1.5 eV or more for holes, were 0.5 eV too low on average. About a fifth of the library was added after this comparison: most of its magnets, ordered alloys and semimetals, every crystal of over 24 atoms, and those with Pr, Nd or a noble gas. Eleven electron barriers with those metals, seven of them Cr's, were then 0.77 eV off, or 0.43 without Cr on BN, which was 2.2 eV too low. Three more were stopped unfinished.", "properties": {"electron barrier": {"bar": "missed, with an error in a change of substrate of 0.63 eV, against a bar of 0.40 and 1.31 for predicting no change", "least_change_taken_as_resolved": "0.65 eV"}, "hole barrier": {"bar": "missed, with an error in a change of substrate of 0.80 eV, against a bar of 0.40 and 1.71 for predicting no change", "least_change_taken_as_resolved": "0.8 eV"}}, "failed": {"a barrier's change between two metals on one substrate": "an error of 0.44 eV, against a bar of 0.40 and 0.38 for predicting no change", "work of separation": "an error in a change of 1.04 J/m², against a bar of 0.45 and 0.54 for predicting no change"}}, "known_limit": "Against measurements of liquid metals on crystals with a gap, this method's works of separation did worse than predicting no change. They are those of ideal, clean faces, and can be many times the measured ones, above all on diamond, SiC and nitrides.", "warnings": ["r²SCAN often makes a magnetic metal's moments too large, as it may Co₂FeSi's.", "Nothing tests how far the two crystals would react in time, or whether this interface could be grown. Other faces, endings or oxygen contents can give very different values."], "caution": "Some of these results are doubtful; see the notes after them.", "substrate": {"formula": "Cu3VS4", "space_group": "P-43m", "lattice_lengths_A": [5.342, 5.342, 5.342], "face": "(110)", "cells_in_the_ending": 1, "outer_planes_before_relaxing": "CuS, CuVS₂ at 1.9 Å (the cut goes through a plane of Cu₂S₂, and leaves it partly filled, with CuS)", "on_the_relaxed_bare_face": "each element's outermost atom lies at a depth of 0.0 Å for S, 0.3 Å for Cu and 1.8 Å for V", "hse06_gap_eV": 2.0, "r2scan_rvv10_gap_without_spin_orbit_coupling_eV": 1.19, "spin_orbit_coupling_included": true, "bare_ionisation_energy_eV": 5.3, "bare_electron_affinity_eV": 3.3}, "film": {"formula": "Co2FeSi", "space_group": "Fm-3m", "lattice_lengths_A": [5.587, 5.587, 5.587], "face": "(110)", "cells_in_the_ending": 1, "outer_planes_before_relaxing": "Co₂FeSi, Co₂FeSi at 2.0 Å", "on_the_relaxed_bare_face": "each element's outermost atom lies at a depth of 0.0 Å for Si, 0.0 Å for Fe and 0.2 Å for Co", "note": "The lattice lengths are the unstrained crystal's, and the bare levels the strained film's.", "bare_work_function_eV": 5.07}, "fit": "2 cells of Co₂FeSi(110) on 1 of Cu₃VS₄(110), with [001] along [001], in 40.4 Å² and 96 atoms; the film is strained by −4.4% and −4.4% in the plane and +4.8% along its normal", "values": {"electron_barrier_eV": 0.81, "hole_barrier_eV": 1.19, "work_of_separation_J_per_m2": 1.47, "shortest_distance_across_A": 2.26, "interface_dipole_eV": 0.95}, "standard_errors": {}, "definitions": {"electron_barrier_eV": "The substrate's conduction edge less the Fermi level.", "hole_barrier_eV": "The Fermi level less the substrate's valence edge.", "work_of_separation_J_per_m2": "The energy to part the interface into two relaxed slabs, with the film still strained.", "shortest_distance_across_A": "The shortest distance between an atom of the substrate and one of the film.", "interface_dipole_eV": "How far joining raises the film's levels against the substrate's, from where a common vacuum level puts them."}, "search": ["the learned potential PET-MAD, with D3's dispersion, relaxed 32 placings, and has a work of separation of 1.49 J/m² for this one", "Cu₃VS₄ ends, before relaxing and in one cell of its face, in CuS, CuVS₂ at 1.9 Å (the cut goes through a plane of Cu₂S₂, and leaves it partly filled, with CuS)", "Co₂FeSi ends, before relaxing and in one cell of its face, in Co₂FeSi, Co₂FeSi at 2.0 Å", "the potential has no spin, and was given Ni in place of Co and Cr in place of Fe", "in the search, magnetic Co₂FeSi kept its bulk's structure throughout"], "other_endings": [], "bonding": "shortest distance across 2.26 Å (Co–S, the film's atom first); contacts within 1.17 times their covalent radii and 0.7 Å of both atoms' shortest: Co–S 5.0 per nm² at 2.26–2.29 Å, Co–Cu 2.5 per nm² at 2.36 Å, Si–Cu 2.5 per nm² at 2.37 Å, Fe–S 5.0 per nm² at 2.47 Å, Fe–Cu 2.5 per nm² at 2.59 Å", "magnetism": ["bulk Co₂FeSi is ferromagnetic, with 1.5 µB on Co and 3.1 µB on Fe and 6.0 µB for each formula unit, which came lowest from 10 collinear starts in VASP's r²SCAN before it was relaxed, by 186 meV for each magnetic atom; longer and non-collinear orders weren't tried, and the real crystal's may differ", "in our DFT code's spheres, which differ from VASP's, its magnetic atoms nearest the interface have 1.2 to 1.3 µB on Co and 3.0 µB on Fe, against 1.3 µB on Co and 3.1 µB on Fe at the bare face; inside the slab they have 1.4 µB on Co and 3.0 µB on Fe", "with spins started as in the bulk, the joined cell has 66.7 µB, and its parts 66.9"], "moments_of_the_structures_atoms_bohr_magnetons": [0.0, 0.0, 0.0, -0.0, 0.0, 0.0, 0.0, 0.0, 0.0, 0.0, 0.0, -0.0, 0.0, 0.0, 0.0, 0.0, -0.0, 0.0, 0.0, -0.0, 0.0, -0.0, 0.0, -0.0, -0.0, -0.0, -0.0, 0.0, -0.0, -0.0, -0.0, -0.0, -0.0, -0.0, -0.0, 0.0, 0.0, -0.0, -0.0, -0.0, -0.0, 0.0, 0.0, 0.12, -0.01, -0.01, 0.03, 0.0, 1.47, 1.47, 2.99, -0.05, 1.42, 1.42, 2.95, -0.01, 1.45, 1.44, 2.99, -0.01, 1.43, 1.45, 2.99, -0.01, 1.37, 1.36, 2.89, -0.02, 1.29, 1.15, 3.0, -0.04, 1.47, 1.47, 2.99, -0.05, 1.42, 1.42, 2.95, -0.01, 1.45, 1.44, 2.99, -0.01, 1.44, 1.44, 2.98, -0.01, 1.36, 1.37, 2.91, -0.01, 1.18, 1.16, 3.05, -0.05], "structure": {"cell_A": [[5.342, 0.0, 0.0], [0.0, 7.555, 0.0], [0.0, 0.0, 48.0]], "symbols": "Cu S Cu V S S S Cu Cu S Cu V S S S Cu Cu S Cu V S S S Cu Cu S Cu V S S S Cu Cu S Cu V S S S Cu Cu S Cu V S S S Cu Co Co Fe Si Co Co Fe Si Co Co Fe Si Co Co Fe Si Co Co Fe Si Co Co Fe Si Co Co Fe Si Co Co Fe Si Co Co Fe Si Co Co Fe Si Co Co Fe Si Co Co Fe Si", "substrate_atoms": 48, "positions_from_the_learned_potential_A": [[2.9, 1.99, 7.02], [3.96, 0.12, 6.66], [5.34, 0.02, 8.47], [2.67, 7.54, 8.46], [1.36, 1.86, 8.55], [1.43, 5.79, 8.43], [3.94, 7.52, 10.27], [2.63, 5.66, 10.36], [2.69, 1.87, 10.4], [3.94, 3.78, 10.48], [0.0, 3.78, 12.27], [2.67, 3.78, 12.27], [1.4, 5.58, 12.27], [1.4, 1.98, 12.27], [3.95, 3.78, 14.08], [2.67, 1.89, 14.16], [2.67, 5.67, 14.16], [3.95, 0.0, 14.25], [0.0, 0.0, 16.05], [2.67, 0.0, 16.05], [1.4, 1.8, 16.05], [1.4, 5.75, 16.05], [3.95, 0.0, 17.85], [2.67, 5.67, 17.94], [2.67, 1.89, 17.94], [3.95, 3.78, 18.03], [0.0, 3.78, 19.83], [2.67, 3.78, 19.83], [1.4, 5.58, 19.83], [1.4, 1.98, 19.83], [3.95, 3.78, 21.63], [2.67, 1.89, 21.72], [2.67, 5.67, 21.72], [3.95, 0.0, 21.8], [0.0, 7.55, 23.61], [2.67, 7.55, 23.61], [1.4, 1.8, 23.62], [1.39, 5.75, 23.58], [3.95, 7.53, 25.41], [2.7, 5.62, 25.44], [2.63, 1.84, 25.55], [3.93, 3.72, 25.59], [0.02, 3.69, 27.32], [2.66, 3.77, 27.38], [1.34, 5.56, 27.26], [1.48, 1.97, 27.51], [3.99, 3.86, 29.22], [2.57, 5.97, 29.01], [2.64, 5.47, 41.34], [5.31, 5.47, 41.34], [1.3, 7.36, 41.34], [3.97, 7.36, 41.34], [5.31, 7.36, 39.27], [2.64, 7.36, 39.27], [3.97, 5.47, 39.27], [1.3, 5.47, 39.27], [2.64, 5.47, 37.2], [5.31, 5.47, 37.2], [1.3, 7.36, 37.2], [3.97, 7.36, 37.2], [5.31, 7.36, 35.13], [2.64, 7.36, 35.13], [3.97, 5.47, 35.13], [1.3, 5.47, 35.13], [2.64, 5.47, 33.06], [5.31, 5.47, 33.06], [1.3, 7.36, 33.06], [3.97, 7.36, 33.06], [5.31, 7.36, 30.99], [2.64, 7.36, 30.99], [3.97, 5.47, 30.99], [1.3, 5.47, 30.99], [2.64, 1.69, 41.34], [5.31, 1.69, 41.34], [1.3, 3.58, 41.34], [3.97, 3.58, 41.34], [5.31, 3.58, 39.27], [2.64, 3.58, 39.27], [3.97, 1.69, 39.27], [1.3, 1.69, 39.27], [2.64, 1.69, 37.2], [5.31, 1.69, 37.2], [1.3, 3.58, 37.2], [3.97, 3.58, 37.2], [5.31, 3.58, 35.13], [2.64, 3.58, 35.13], [3.97, 1.69, 35.13], [1.3, 1.69, 35.13], [2.64, 1.69, 33.06], [5.31, 1.69, 33.06], [1.3, 3.58, 33.06], [3.97, 3.58, 33.06], [5.31, 3.58, 30.99], [2.64, 3.58, 30.99], [3.97, 1.69, 30.99], [1.3, 1.69, 30.99]], "relaxed_positions_A": [[2.9, 1.99, 7.02], [3.96, 0.12, 6.66], [5.34, 0.02, 8.47], [2.67, 7.54, 8.46], [1.36, 1.86, 8.55], [1.43, 5.79, 8.43], [3.94, 7.52, 10.27], [2.63, 5.66, 10.36], [2.69, 1.87, 10.4], [3.94, 3.78, 10.48], [0.0, 3.78, 12.27], [2.67, 3.78, 12.27], [1.4, 5.58, 12.27], [1.4, 1.98, 12.27], [3.95, 3.78, 14.08], [2.67, 1.89, 14.16], [2.67, 5.67, 14.16], [3.95, 0.0, 14.25], [0.0, 0.0, 16.05], [2.67, 0.0, 16.05], [1.4, 1.8, 16.05], [1.4, 5.75, 16.05], [3.95, 0.0, 17.85], [2.67, 5.67, 17.94], [2.67, 1.89, 17.94], [3.95, 3.78, 18.03], [0.0, 3.78, 19.83], [2.67, 3.78, 19.83], [1.4, 5.58, 19.83], [1.4, 1.98, 19.83], [3.95, 3.78, 21.63], [2.67, 1.89, 21.72], [2.67, 5.67, 21.72], [3.95, 0.0, 21.8], [-0.0, 7.55, 23.61], [2.67, 7.55, 23.61], [1.4, 1.8, 23.61], [1.39, 5.75, 23.59], [3.94, 7.54, 25.41], [2.68, 5.64, 25.46], [2.64, 1.87, 25.53], [3.92, 3.75, 25.59], [0.03, 3.68, 27.29], [2.67, 3.78, 27.44], [1.31, 5.56, 27.26], [1.46, 1.97, 27.45], [4.02, 3.6, 29.23], [2.29, 6.35, 29.03], [2.65, 5.48, 41.19], [5.32, 5.48, 41.19], [1.31, 7.37, 41.19], [3.98, 7.37, 41.19], [5.32, 7.37, 39.12], [2.65, 7.37, 39.12], [3.98, 5.48, 39.12], [1.31, 5.48, 39.12], [2.65, 5.48, 37.04], [5.32, 5.48, 37.04], [1.31, 7.37, 37.04], [3.98, 7.37, 37.04], [5.32, 7.36, 35.04], [2.65, 7.36, 35.04], [3.98, 5.48, 35.02], [1.31, 5.48, 35.01], [2.67, 5.47, 33.01], [5.29, 5.47, 33.01], [1.31, 7.37, 33.03], [3.99, 7.36, 32.98], [5.35, 7.37, 31.1], [2.65, 7.38, 31.12], [4.0, 5.52, 30.79], [1.31, 5.48, 31.02], [2.65, 1.7, 41.19], [5.32, 1.7, 41.19], [1.31, 3.59, 41.19], [3.98, 3.59, 41.19], [5.32, 3.59, 39.12], [2.65, 3.59, 39.12], [3.98, 1.7, 39.12], [1.31, 1.7, 39.12], [2.65, 1.7, 37.04], [5.32, 1.7, 37.04], [1.31, 3.59, 37.04], [3.98, 3.59, 37.04], [5.33, 3.59, 35.03], [2.64, 3.59, 35.03], [3.99, 1.7, 35.02], [1.31, 1.7, 35.01], [2.68, 1.7, 33.01], [5.3, 1.71, 33.0], [1.32, 3.58, 33.0], [3.98, 3.59, 32.98], [5.35, 3.58, 31.05], [2.63, 3.58, 31.05], [4.0, 1.66, 30.76], [1.33, 1.68, 30.97]], "largest_force_eV_per_A": 0.076}, "notes_on_the_results": {"warnings": ["Cu₃VS₄'s bare levels, and so the dipole, are those of its partly filled plane, and may be far from a real surface's. So may the line-up, where the crystals hardly bond.", "The crystals have begun to react or mix, and the values include that. These atoms have lost at least half of their shortest bonds to their own crystal, and are bonded to the other: 1 Cu of Cu₃VS₄ (from S to Co)."]}, "run_times": ["structure search with the learned potential PET-MAD and D3 (96 atoms): 151 s on 16 vCPUs (AMD EPYC).", "r²SCAN+rVV10 potentials and edges of a bulk crystal in our DFT code (8 atoms): 8 s on 16 vCPUs (AMD EPYC).", "HSE06 band edges of a bulk crystal in our DFT code (8 atoms): 13 s on 16 vCPUs (AMD EPYC).", "r²SCAN+rVV10 relaxation of a slab in our DFT code, 3 runs (48 to 96 atoms): 44 to 2,614 s each on 16 vCPUs (AMD EPYC).", "r²SCAN+rVV10 single point of a slab in our DFT code (96 atoms): 317 s on 60 vCPUs (Intel Xeon).", "r²SCAN+rVV10 single point of a slab in our DFT code, 2 runs (48 atoms): 44 to 85 s each on 16 vCPUs (AMD EPYC, Intel Xeon)."]}